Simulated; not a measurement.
{"property": "nucleation of a metal on a surface: a small cluster, flat against heaped", "metal": "Ru", "atoms": 5, "substrate": "bare wurtzite ZnO(10-10)", "series": ["Ru clusters on bare wurtzite ZnO(10-10), by the number of atoms", "Clusters of 5 atoms on bare wurtzite ZnO(10-10), by the metal", "Clusters of 5 Ru atoms, by the substrate"], "slab": "The slab was cut from the bulk crystal, with 4 bilayers, of which the lowest 2 are held. Its back is bare and relaxed. Its cell has 128 atoms.", "method": "Plane-wave PAW DFT, with a dipole correction, a 2×2 k-mesh shifted off Γ and 0.03 eV of Gaussian smearing, from which the energies are extrapolated to none. r²SCAN+rVV10 (cutoff 570 eV) chose the structures. PBEsol (510 eV) and rev-vdW-DF2 (510 eV) relaxed those again wherever they give a value, with no wider search. All are on r²SCAN+rVV10's lattice. In the DFT code each final energy had a search for lower electronic states with collinear spins, which doesn't try every magnetic order. There is no spin–orbit, zero-point or thermal term, and no vibrations were calculated. The free atom is in each method's lowest state, which needn't be the real atom's.", "search": "The learned potentials PET-MAD-S v1.6.0 and PET-OMat-S v1.0.0 (with D3) and a third one relaxed 490 random, grown and altered starts, and any that split or came within 4.3 Å of its periodic image was dropped. r²SCAN+rVV10 at 450 eV on a 1×1 k-mesh shifted off Γ began to relax 22 of their low structures, and went on with 7, of which 2 had the full settings. A potential also chose some of the relaxations' steps, but every structure here ends on DFT's own forces (at most 0.06 eV/Å, or 0.08 in the other relaxed methods). In PBEsol the lone adatom is a lower one, at another site or spin than the one that is printed, from a separate search for its diffusion in the same cell. The clusters had no such search, so that is left out of the agreement on the binding's sign.", "definitions": "A cluster is heaped if an atom sits on top of others, or stands over 1.2 Å above one and clearly further from the slab, so an upright one counts. Any other is called flat, and can be tilted, puckered or even three-dimensional. Either may be a saddle. One under which a bond of the slab has parted counts apart, as reacted. Reactions, alloying and defects weren't searched for. But for their difference, the energies are of the lower of flat and heaped, and a positive binding is a gain.", "known_errors": "This method missed our own marks against measurements. In r²SCAN+rVV10, dimers' binding on metals had a median error of 47% (0.09 eV; always guessing the measured median gives 34%), too strong in 6 of 14, with the right sign in 10 of 11 changes over 0.1 eV. Lone atoms' binding, nearly all on metals, had a median error of 26% (0.53 eV; always guessing the measured median gives 15%), too strong in 21 of 26, with the right sign in 48 of 62 changes over 0.1 eV. Whether the flat cluster of six is the lower gave the observed wetting in 50 of 59 pairs, and wrongly said 'wets' in 9 and 'does not wet' in 0, while guessing that metals alone are wetted gets 50. No nitride, silica or passivated face was among these. A search of twice the effort from another seed, on 25 random pairs of this sort, ended over 0.1 eV lower for 8 of 129 structures and as much higher for 1 (by at most 1.2 eV, or 11% of that one's binding against free atoms). It found 6 forms that the first hadn't, and missed 3. With a denser mesh (and a metal one layer thicker) or a wider sheet, the binding per atom of 12 clusters of four against free atoms moved by at most 0.09 eV (2%). Heaped less flat moved by at most 0.11 eV (10% of its mean size), but for one case whose new search missed the lowest heap, by 2.0 eV.", "doubts": ["Some of these results are doubtful; see the notes after them."], "note": "Its flat form's atoms differ in height by 1.0 Å, so that form isn't a level layer.", "energies_eV": {"heaped less flat, for the whole cluster (positive if flat is lower)": {"r²SCAN+rVV10": -0.08, "PBEsol": -0.47, "rev-vdW-DF2": -0.15}, "binding per atom, against lone adatoms": {"r²SCAN+rVV10": 1.81, "PBEsol": 2.6, "rev-vdW-DF2": 2.35}, "binding of the last atom, against a lone adatom": {"r²SCAN+rVV10": 2.59, "PBEsol": 3.83, "rev-vdW-DF2": 3.41}, "energy per atom over the bulk metal": {"r²SCAN+rVV10": 2.51, "PBEsol": 2.59, "rev-vdW-DF2": 2.44}, "binding per atom, against free atoms": {"r²SCAN+rVV10": 4.16, "PBEsol": 5.18, "rev-vdW-DF2": 4.72}, "binding against two clusters, of 3 and 2 atoms": {"r²SCAN+rVV10": 2.46, "PBEsol": 4.11, "rev-vdW-DF2": 3.46}}, "agreement_on_the_sign": {"heaped less flat, for the whole cluster (positive if flat is lower)": "all 3 methods agree", "binding per atom, against lone adatoms": "all 2 methods agree"}, "structures_in_r²SCAN+rVV10": {"surface_cell_ang": [[12.9, 0.0], [0.0, 10.39]], "flat": {"shape": "three-dimensional", "raised_atoms": 0, "distances_between_neighbours_ang": [2.23, 2.23, 2.27, 2.34, 2.35, 2.35, 3.21, 3.21], "each_atom's_nearest_in_the_slab_ang": ["Zn 2.76, Zn 2.76", "O 1.89", "O 1.89", "Zn 2.59", "Zn 2.59"], "heights_over_the_clean_slab's_highest_atom_but_H_ang": [2.34, 1.49, 1.49, 2.48, 2.48], "largest_move_of_a_slab_atom_but_H_ang": 0.56, "bader_charge_e": 0.55, "atoms'_Hirshfeld_moments_muB": [1.4, 0.1, 0.1, -0.8, -0.8], "moment_of_the_cell_muB": 0.0, "highest_filled_and_lowest_empty_level_on_the_mesh_from_the_vacuum_eV": [-4.59, -3.72], "binding_within_the_cluster_lifted_off_and_frozen_eV": 13.62, "binding_of_that_frozen_cluster_to_the_slab_eV": 7.1, "distance_to_its_periodic_image_ang": 6.6, "atoms_from_its_middle_ang": ["Ru 0.00 -2.28 0.28", "Ru -1.17 -0.43 -0.56", "Ru 1.17 -0.43 -0.56", "Ru -1.14 1.57 0.42", "Ru 1.13 1.57 0.42"], "nearest_slab_atoms_ang": ["O 1.65 -0.69 -2.38", "O -1.65 -0.69 -2.38", "Zn 1.54 2.61 -1.92", "Zn -1.54 2.61 -1.92", "Zn -1.48 -2.78 -1.99", "Zn 1.48 -2.78 -1.99", "Zn 0.00 0.10 -3.23", "Zn 3.37 0.05 -3.02", "Zn -3.37 0.05 -3.02"]}, "heaped": {"shape": "three-dimensional", "raised_atoms": 1, "distances_between_neighbours_ang": [2.23, 2.3, 2.39, 2.39, 2.48, 2.48, 2.53, 2.53, 3.3, 3.3], "each_atom's_nearest_in_the_slab_ang": ["O 2.17, Zn 2.45", "O 2.17, Zn 2.45", "Zn 4.37", "O 2.13", "O 2.13"], "heights_over_the_clean_slab's_highest_atom_but_H_ang": [1.9, 1.9, 3.64, 1.65, 1.65], "largest_move_of_a_slab_atom_but_H_ang": 0.34, "bader_charge_e": 0.89, "atoms'_Hirshfeld_moments_muB": [0.9, 0.9, -1.8, 0.5, 0.5], "moment_of_the_cell_muB": 0.4, "work_function_eV": 3.84, "binding_within_the_cluster_lifted_off_and_frozen_eV": 14.26, "binding_of_that_frozen_cluster_to_the_slab_eV": 6.55, "distance_to_its_periodic_image_ang": 8.0, "atoms_from_its_middle_ang": ["Ru 1.12 1.24 -0.25", "Ru -1.12 1.24 -0.25", "Ru 0.00 -0.21 1.49", "Ru 1.15 -1.14 -0.50", "Ru -1.15 -1.14 -0.50"], "nearest_slab_atoms_ang": ["O -1.64 -2.58 -1.99", "O 1.64 -2.58 -1.99", "O 1.61 2.43 -1.99", "O -1.61 2.43 -1.99", "Zn 1.60 0.47 -2.52", "Zn -1.60 0.47 -2.52", "Zn 0.00 -1.99 -3.04", "O 0.00 -0.08 -3.46"]}}, "lone_adatom": {"binding_against_the_free_atom_eV": {"r²SCAN+rVV10": 2.35, "PBEsol": 2.58, "rev-vdW-DF2": 2.37}, "in_r²SCAN+rVV10": {"each_atom's_nearest_in_the_slab_ang": ["O 2.29, O 2.29, Zn 2.62"], "heights_over_the_clean_slab's_highest_atom_but_H_ang": [1.26], "largest_move_of_a_slab_atom_but_H_ang": 0.44, "bader_charge_e": 0.42, "atoms'_Hirshfeld_moments_muB": [3.3], "moment_of_the_cell_muB": 4.0, "highest_filled_and_lowest_empty_level_on_the_mesh_from_the_vacuum_eV": [-4.92, -4.07]}}, "free_atom's_unpaired_electrons": {"r²SCAN+rVV10": 4.0, "PBEsol": 4.0, "rev-vdW-DF2": 4.0, "HSE06+D3(BJ)": 4.0}, "bulk_metal_cohesive_energy_eV": {"r²SCAN+rVV10": 6.67, "PBEsol": 7.77, "rev-vdW-DF2": 7.16}, "clean_slab_in_r²SCAN+rVV10": {"band_edges_from_the_vacuum_on_a_2x2_mesh_through_Gamma_eV": [-5.91, -4.65]}, "other_runs": "Those of the lone adatom, the clean slab and the other references are in this pair's record of two atoms, and each smaller cluster's in its own.", "notes_on_the_results": {"doubts": ["With 1 and 2 Ru a reacted structure lies lower in r²SCAN+rVV10, so the intact ones that the energies use are only metastable.", "The program questioned the state or energy of the flat cluster of 4 in HSE06+D3(BJ) (gap_may_close) and the heaped cluster of 4 in HSE06+D3(BJ) (dispersion_reference_change)."]}, "run_times": ["relaxations with a learned potential, and not DFT, 5 runs (133 atoms): 1 to 24 s each on one shared H100.", "search for a cluster's structures on the learned potential PET-MAD-S v1.6.0 (133 atoms): 1,018 s on 8 vCPUs (AMD EPYC).", "search for a cluster's structures on the learned potential PET-OMat-S v1.0.0 (133 atoms): 786 s on 8 vCPUs (AMD EPYC).", "r²SCAN+rVV10 points of a first look at a cluster, in the DFT code, 9 runs (133 atoms): 539 to 1,805 s each on 8 vCPUs (AMD EPYC, Intel Xeon).", "r²SCAN+rVV10 points of a first look at a cluster (first steps chosen on PET-OMat-S v1.0.0, corrected to them), in the DFT code, 7 runs (133 atoms): 576 to 2,303 s each on 8 vCPUs (AMD EPYC, Intel Xeon).", "r²SCAN+rVV10 points of a first look at a cluster (first steps chosen on PET-MAD-S v1.6.0, corrected to them), in the DFT code, 6 runs (133 atoms): 419 to 1,674 s each on 8 vCPUs (AMD EPYC, Intel Xeon).", "r²SCAN+rVV10 points that relax a cluster, in the DFT code, 2 runs (133 atoms): 305 to 486 s each on 8 vCPUs (Intel Xeon).", "r²SCAN+rVV10 points that relax a cluster (first steps chosen on PET-MAD-S v1.6.0, corrected to them), in the DFT code, 5 runs (133 atoms): 449 to 1,384 s each on 8 vCPUs (Intel Xeon).", "r²SCAN+rVV10 points that relax a cluster, with the search for lower states, in the DFT code (133 atoms): 1,380 s on 16 vCPUs (AMD EPYC).", "r²SCAN+rVV10 points that relax a cluster, with the search for lower states (first steps chosen on PET-MAD-S v1.6.0, corrected to them), in the DFT code (133 atoms): 1,839 s on 16 vCPUs (AMD EPYC).", "PBEsol points that relax a cluster, with the search for lower states, in the DFT code (133 atoms): 1,392 s on 16 vCPUs (Intel Xeon).", "rev-vdW-DF2 points that relax a cluster, with the search for lower states, in the DFT code (133 atoms): 711 s on 16 vCPUs (AMD EPYC).", "r²SCAN+rVV10 single points of a cluster lifted off its slab, with the search for lower states, in the DFT code, 2 runs (5 atoms): 443 to 1,132 s each on 8 vCPUs (AMD EPYC, Intel Xeon).", "PBEsol points that relax a cluster, with the search for lower states (first steps chosen on PET-MAD-S v1.6.0, corrected to them), in the DFT code (133 atoms): 582 s on 16 vCPUs (AMD EPYC).", "rev-vdW-DF2 points that relax a cluster, with the search for lower states (first steps chosen on PET-MAD-S v1.6.0, corrected to them), in the DFT code (133 atoms): 1,768 s on 16 vCPUs (Intel Xeon)."]}